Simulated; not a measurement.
{"reaction": "SiHCl(OCH3)2 + CH3OH → SiH(OCH3)3 + HCl", "what": "Protolysis in the gas: the CH3O of CH3OH takes the place of Cl on Si, and that leaves with its H.", "about": "One reaction of two uncharged molecules in the gas. The first is a precursor for atomic layer or chemical vapour deposition, a fragment of one or the product of its earlier exchanges, and the other a co-reactant, etchant, by-product or radical that it may meet. Such reactions run where doses overlap, and are only analogues of those on a surface. The reaction was listed by rule, so the same pair may react faster in another way, and its molecules may never have been made. Each is taken as a monomer, though some, such as BH3 and many of Al's, dimerise. Formulas show which atoms are joined, and no multiple bonds.", "method": {"program": "PySCF 2.15.1, in Gaussian basis sets with density fitting. Elements beyond Kr have scalar-relativistic core potentials, and lighter ones no relativity.", "search": "The learned potential OrbMol-v2 searched each molecule's shapes, conformers and spins. It sought the path from random guesses with the bonds half made, and by drawing the free molecules together, and followed each saddle down on both sides. Isomers of one complex are taken to interconvert freely.", "structures": "The lowest few forms of each molecule and the lowest path's saddles were relaxed in ωB97X-D3(BJ), in def2-TZVP with def2-SVP on C and H. So were that path's intermediates, and the reactants' complex and the deepest one where the potential binds them by over 34 kJ/mol, in one whole spin. That functional also gave the harmonic vibrations (by finite differences), the dipoles, the Mayer bond orders and the Hirshfeld charges, whose free atoms are spherical, spin-restricted Hartree–Fock ones.", "energies": "Single points on those structures in def2-TZVPD, with no counterpoise correction. ωB97M-V is the main method, and each molecule has the spin that is lowest in it. Open shells are unrestricted, and so is a singlet saddle, pair's complex or molecule with a partly filled d shell, where ωB97X-D3(BJ) finds that lower. Those states were tested for stability only in that functional, from which the others start. The d⁰ molecules of Cr, Ru and Os were tested too, unless a doubt says otherwise, but are taken as open shells only where all four functionals prefer that by 8 kJ/mol or more, since exact exchange favours it. Other singlet molecules are restricted and untested. r²SCAN has no exact exchange, and usually puts barriers too low. Spin–orbit coupling is left out, but for the levels of free O, OH and halogen atoms, which are from separate first-order PBE0 runs in our DFT code.", "CCSD(T)": "On restricted Hartree–Fock orbitals with a frozen core, in def2-TZVPP, plus MP2's change on going to def2-QZVPP. It isn't extrapolated to a complete basis. Transition metals' outer s and p shells, and the d shells of Ga to Br and In to I, are correlated in these valence bases with no counterpoise correction, which overbinds their saddles and complexes (by up to 26 kJ/mol, or 39%, in a few tests in MP2).", "thermal_terms": "Ideal gases at 1 bar, of rigid rotors with unscaled harmonic vibrations, each in one conformer. The entropy of modes under about 100 cm⁻¹ is damped by Grimme's formula. All the methods share these terms.", "rates": "Transition-state theory from the free reactants over each saddle, with Eckart's tunnelling. That is in series with their meeting, as hard spheres 5 Å across, and with the products' parting, by detailed balance with such a meeting (or for a single product, with its falling apart at kT/h). They're forward rates, in the limit of high pressure, with any complex in a steady state. An error of 10 kJ/mol changes one eightfold at 300 °C. The shared entropies' error can be tenfold too, and isn't in the spread."}, "known_errors": ["Against measurements on small molecules, ωB97M-V missed three of our five marks. Its reaction enthalpies are off by 7 kJ/mol on average (8%) in 27 cases with no transition metal, which passed, and by 20 (24%) in 14 with one, which missed. Its 16 rates of abstraction are off threefold on average, which passed. Its 12 other rates are off twentyfold, and their changes between like cases by 106%, which missed. The worst are its only two of transition metals: Ti(NMe2)4 with NH3 is ten million times too slow, for no known reason, and Fe(CO)4 with H2, which changes spin, 20,000 times too fast. Its 20 activation energies are off by 7 kJ/mol (42%), which missed. In that order CCSD(T), which lacks that Ti case, is off by 6%, 16%, elevenfold, eightfold and 21%. Four more cases have no calculated rate. Nearly all the rates are of silanes and germanes, and none is of Mo, W, Ru, Rh or Ir, nor of an exchange between centres, a silylation, an addition to an oxo or a transfer of O.", "In 47 random cases with a rate, most of them small, a separate search from other random starts gave one over ten times higher in 1 (2%), by 300,000 times, and over ten times lower in 2.", "DFT refines only the potential's lowest saddle for a stage, unless that fails. "], "molecules": {"SiHCl(OCH3)2": {"spin": "singlet", "reacting_bonds": ["Si–Cl 2.06 Å, order 1.12"], "charges_e": ["Si +0.46"], "dipole_D": 1.46, "symmetry_number": 1}, "CH3OH": {"spin": "singlet", "reacting_bonds": ["H–O 0.96 Å, order 0.98"], "dipole_D": 1.78, "symmetry_number": 1}, "SiH(OCH3)3": {"spin": "singlet", "reacting_bonds": ["Si–O 1.64 Å, order 1.15"], "charges_e": ["Si +0.50"], "dipole_D": 1.43, "symmetry_number": 1}, "HCl": {"spin": "singlet", "reacting_bonds": ["H–Cl 1.28 Å, order 0.99"], "dipole_D": 1.26, "symmetry_number": 1}}, "reaction_enthalpy_at_298_K_kJ_mol": {"ωB97M-V": -9.3, "PW6B95-D3(BJ)": -6.4, "PBE0-D3(BJ)": -2.9, "r²SCAN-D4": -8.0, "CCSD(T)": -12.2, "range": "9.3 kJ/mol, of values near zero", "signs": "agree"}, "of_which_zero_point_kJ_mol": -9.7, "reaction_entropy_at_298_K_J_mol_K": -16.4, "ωB97M-V_reaction_free_energy_at_1_bar_kJ_mol": {"100 °C": -2.7, "200 °C": -0.3, "300 °C": 2.1, "400 °C": 4.4}, "paths": [{"whole_spin": "singlet", "tries": 208, "path": "The lowest found. A lower one may exist.", "stages": [{"saddle_between": "the reactants' complex and the products' complex, by descents on the potential, whose saddle is like this one", "imaginary_mode_cm-1": "98i", "enthalpy_over_the_free_reactants_at_298_K_kJ_mol": {"ωB97M-V": 44.4, "PW6B95-D3(BJ)": 46.4, "PBE0-D3(BJ)": 45.5, "r²SCAN-D4": 41.1, "CCSD(T)": 49.2, "range": "8.1 kJ/mol, 18% of their mean size", "signs": "agree"}, "of_which_zero_point_kJ_mol": 6.0, "entropy_at_298_K_J_mol_K": -183.5, "parting": ["Si–Cl 2.51 Å, order 0.57", "H–O 1.01 Å, order 0.77"], "forming": ["Si–O 1.81 Å, order 0.73", "H–Cl 1.90 Å, order 0.24"], "charge_on_the_first_reactants_atoms_e": -0.28, "structure_Å": "C 0.00 0.00 0.00; H -0.55 0.20 -0.93; H 0.74 -0.80 -0.20; H 0.55 0.91 0.30; O -0.88 -0.36 1.04; Si -1.58 -1.87 1.02; H -0.41 -2.76 1.08; Cl -2.78 -3.94 1.78; O -2.48 -1.77 -0.33; C -3.10 -2.79 -1.10; H -3.26 -2.39 -2.11; H -4.06 -3.08 -0.66; H -2.47 -3.69 -1.17; C -3.20 -0.18 2.67; H -3.65 -0.18 3.67; H -2.46 0.62 2.57; H -3.96 -0.10 1.89; O -2.48 -1.43 2.52; H -3.00 -2.28 2.68"}]}], "rates": {"°C": [100, 200, 300, 400], "log10_rate_constant_cm3_per_molecule_and_s": {"ωB97M-V": [-22.2, -20.7, -19.7, -19.0], "PW6B95-D3(BJ)": [-22.5, -20.9, -19.9, -19.1], "PBE0-D3(BJ)": [-22.4, -20.8, -19.8, -19.1], "r²SCAN-D4": [-21.8, -20.4, -19.4, -18.7], "CCSD(T)": [-22.9, -21.2, -20.1, -19.3], "range": [1.1, 0.8, 0.7, 0.6]}, "ωB97M-V_log10_chance_per_collision": [-12.9, -11.4, -10.4, -9.7], "ωB97M-V_limited_at_300_°C_by": "a saddle", "ωB97M-V_tunnelling_factor_at_the_highest_saddle": [1.0, 1.0, 1.0, 1.0]}, "run_times": ["search over shapes, conformers and spins, with the learned potential OrbMol-v2, 4 runs (2 to 17 atoms): 10 to 47 s each on 4 vCPUs (AMD EPYC, Intel Xeon).", "ωB97X-D3(BJ) relaxations and vibrations, and single points in four functionals, in PySCF, 2 runs (13 to 17 atoms): 468 to 657 s each on 8 vCPUs (AMD EPYC, Intel Xeon).", "ωB97X-D3(BJ) relaxations and vibrations, and single points in four functionals, in PySCF, 2 runs (2 to 6 atoms): 8 to 31 s each on 4 vCPUs (AMD EPYC).", "search for a reaction's path, with the learned potential OrbMol-v2, 2 runs (19 atoms): 639 to 758 s each on 16 vCPUs (AMD EPYC).", "ωB97X-D3(BJ) saddle search and vibrations, and single points in four functionals, in PySCF (19 atoms): 1,239 s on 8 vCPUs (AMD EPYC).", "CCSD(T) in a triple-zeta basis, and MP2 in that and a quadruple-zeta one, in PySCF (19 atoms): 3,022 s on 32 vCPUs (AMD EPYC).", "CCSD(T) in a triple-zeta basis, and MP2 in that and a quadruple-zeta one, in PySCF, 2 runs (13 to 17 atoms): 1,011 to 2,056 s each on 16 vCPUs (AMD EPYC, Intel Xeon).", "CCSD(T) in a triple-zeta basis, and MP2 in that and a quadruple-zeta one, in PySCF, 2 runs (2 to 6 atoms): 4 to 21 s each on 4 vCPUs (AMD EPYC)."]}